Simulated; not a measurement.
{"material": "P-4m2 AlInAs₂(100) [zincblende (110)] on P-4m2 AlGaAs₂(100) [zincblende (110)]", "family": "junctions of semiconductors and insulators", "design": {"substrate": "AlGaAs2", "film": "AlInAs2", "fit": 1}, "method": "One abrupt interface between two stoichiometric slabs in vacuum, at 0 K, with the film strained to the substrate. Indices are on the axes of each space group's standard setting. Each crystal was relaxed beforehand in r²SCAN+rVV10 in VASP. The learned potential PET-MAD ranked its faces and endings, and with D3 chose the arrangement, and but for magnetic metals and some other magnets set the film's thinning and inner displacements and each slab's far face, which DFT holds as they are. r²SCAN+rVV10 in our DFT code (PAW, 480 eV, dipole correction) relaxed up to 6 Å on each side of the interface, and the same atoms of each slab alone, for up to three pairs of endings. The values are those of the pair with the highest work of separation less the cost of its two cuts, which is the potential's less what the bare slabs gain in DFT. Band edges are those of the unstrained bulk crystals in HSE06, plus any spin–orbit shift from r²SCAN in VASP, lined up by the atoms' potentials in each slab's middle, and followed to the interface along any field there.", "check_against_measurements": {"summary": "The valence offsets were compared with published measurements on 103 pairs, whatever face was measured, and the conduction offsets on 40, many of them derived from measured gaps. They were 0.91 and 0.93 eV off (root mean square). Half of the valence offsets were within 0.38 eV, but 19 missed by over 1 eV, and the worst by 3.9 eV. Sorted afterwards, those with a face that is said to be made neutral by a partly filled plane, or with a warning of a field, did no better than predicting no change, and those with a gap of over 6 eV were about 1.2 eV off. The work and the dipole are unchecked. About a fifth of the library was added after this comparison: most of its magnets, ordered alloys and semimetals, every crystal of over 24 atoms, and those with Pr, Nd or a noble gas.", "properties": {"valence offset": {"bar": "missed, with a mean error in a change of 0.92 eV, against a bar of 0.35 and 1.76 for predicting no change", "least_change_taken_as_resolved": "0.95 eV"}, "conduction offset": {"bar": "missed, with a mean error in a change of 0.70 eV, against a bar of 0.35 and 1.42 for predicting no change", "least_change_taken_as_resolved": "0.95 eV"}}}, "warnings": ["Under this face, AlGaAs₂'s ordered cell has planes with unlike shares of Ga and Al, where a random alloy's are alike. So its bare levels and the values belong to this ordering and ending, and needn't be the alloy's.", "Under this face, AlInAs₂'s ordered cell has planes with unlike shares of In and Al, where a random alloy's are alike. So its bare levels and the values belong to this ordering and ending, and needn't be the alloy's.", "AlGaAs₂ is a small ordered cell, which stands for a crystal whose mixed atoms are usually disordered. Its gap and band edges may differ from a random one's by a few tenths of an eV.", "AlInAs₂ is a small ordered cell, which stands for a crystal whose mixed atoms are usually disordered. Its gap and band edges may differ from a random one's by a few tenths of an eV.", "Nothing tests how far the two crystals would react in time, or whether this interface could be grown. Other faces, endings or oxygen contents can give very different values."], "substrate": {"formula": "AlGaAs2", "space_group": "P-4m2", "lattice_lengths_A": [3.996, 3.996, 5.672], "face": "(100)", "cells_in_the_ending": 1, "outer_planes_before_relaxing": "AlAs, GaAs at 2.0 Å", "on_the_relaxed_bare_face": "each element's outermost atom lies at a depth of 0.0 Å for As, 0.7 Å for Al and 2.2 Å for Ga", "hse06_gap_eV": 1.75, "r2scan_rvv10_gap_without_spin_orbit_coupling_eV": 1.46, "spin_orbit_coupling_included": true, "bare_ionisation_energy_eV": 5.42, "bare_electron_affinity_eV": 3.67}, "film": {"formula": "AlInAs2", "space_group": "P-4m2", "lattice_lengths_A": [4.14, 4.14, 5.898], "face": "(100)", "cells_in_the_ending": 1, "outer_planes_before_relaxing": "AlAs, InAs at 2.1 Å", "on_the_relaxed_bare_face": "each element's outermost atom lies at a depth of 0.0 Å for As, 0.8 Å for Al and 2.3 Å for In", "note": "The lattice lengths are the unstrained crystal's, and the bare levels the strained film's.", "hse06_gap_eV": 1.4, "r2scan_rvv10_gap_without_spin_orbit_coupling_eV": 1.22, "spin_orbit_coupling_included": true, "bare_ionisation_energy_eV": 5.32, "bare_electron_affinity_eV": 3.92}, "fit": "1 cell of AlInAs₂(100) on 1 of AlGaAs₂(100), with [010] along [010], in 22.7 Å² and 48 atoms; the film is strained by −3.5% and −3.8% in the plane and +2.8% along its normal", "values": {"valence_offset_eV": 0.15, "conduction_offset_eV": -0.21, "work_of_separation_J_per_m2": 1.94, "shortest_distance_across_A": 2.43, "interface_dipole_eV": 0.05, "alignment": "between types I and II, as the two valence edges are nearly level"}, "standard_errors": {}, "definitions": {"valence_offset_eV": "The film's valence edge less the substrate's.", "conduction_offset_eV": "The film's conduction edge less the substrate's.", "work_of_separation_J_per_m2": "The energy to part the interface into two relaxed slabs, with the film still strained.", "shortest_distance_across_A": "The shortest distance between an atom of the substrate and one of the film.", "interface_dipole_eV": "How far joining raises the film's levels against the substrate's, from where a common vacuum level puts them."}, "search": ["the learned potential PET-MAD, with D3's dispersion, relaxed 64 placings of 4 pairs of endings, and has a work of separation of 1.93 J/m² for this one", "AlGaAs₂ ends, before relaxing and in one cell of its face, in AlAs, GaAs at 2.0 Å", "AlInAs₂ ends, before relaxing and in one cell of its face, in AlAs, InAs at 2.1 Å", "AlGaAs₂'s indices are on its ordered cell's axes, and its (100) is the (110) face of its parent zincblende", "AlInAs₂'s indices are on its ordered cell's axes, and its (100) is the (110) face of its parent zincblende"], "other_endings": ["in the same DFT with AlInAs₂ ending in InAs, AlAs at 2.1 Å, which ranks 0.17 J/m² behind: valence offset +0.14 eV, conduction offset −0.22 eV, dipole −0.10 eV and work of separation 1.77 J/m², with a bare ionisation energy of 5.18 eV for AlInAs₂ and As–Al nearest across (its joined cell's furthest atom, of As, moved 0.08 Å)", "in the same DFT with AlGaAs₂ ending in GaAs, AlAs at 2.0 Å, which ranks 0.17 J/m² behind: valence offset +0.16 eV, conduction offset −0.19 eV, dipole −0.04 eV and work of separation 1.77 J/m², with a bare ionisation energy of 5.52 eV for AlGaAs₂ and As–Ga nearest across (its joined cell's furthest atom, of Ga, moved 0.05 Å)"], "bonding": "shortest distance across 2.43 Å (As–Al, the film's atom first); contacts within 1.17 times their covalent radii and 0.7 Å of both atoms' shortest: As–Al 4.4 per nm² at 2.43 Å, Al–As 4.4 per nm² at 2.46 Å", "structure": {"cell_A": [[3.996, 0.0, 0.0], [0.0, 5.672, 0.0], [0.0, 0.0, 61.44]], "symbols": "Ga As Al As Ga As Al As Ga As Al As Ga As Al As Ga As Al As Ga As Al As In As Al As In As Al As In As Al As In As Al As In As Al As In As Al As", "substrate_atoms": 24, "positions_from_the_learned_potential_A": [[3.99, 5.25, 7.52], [1.99, 4.08, 6.83], [2.0, 2.85, 8.96], [3.99, 1.43, 9.08], [0.0, 5.65, 11.08], [2.0, 4.22, 11.03], [2.0, 2.84, 13.05], [0.0, 1.42, 13.05], [0.0, 0.0, 15.05], [2.0, 4.25, 15.05], [2.0, 2.84, 17.05], [0.0, 1.42, 17.05], [0.0, 0.0, 19.05], [2.0, 4.25, 19.05], [2.0, 2.84, 21.05], [0.0, 1.42, 21.05], [0.0, 0.0, 23.04], [2.0, 4.25, 23.04], [1.99, 2.83, 25.03], [3.99, 1.42, 25.04], [3.99, 5.67, 27.05], [1.99, 4.25, 27.02], [1.99, 2.82, 28.99], [3.98, 1.42, 29.06], [1.97, 2.35, 53.94], [3.97, 0.92, 54.61], [3.98, 5.62, 52.35], [1.98, 4.27, 52.25], [1.98, 2.77, 50.12], [3.98, 1.15, 50.17], [3.98, 5.62, 48.02], [1.98, 4.27, 48.02], [1.98, 2.79, 45.89], [3.97, 1.18, 45.89], [3.98, 5.62, 43.77], [1.98, 4.27, 43.77], [1.98, 2.79, 41.64], [3.97, 1.18, 41.64], [3.98, 5.62, 39.51], [1.98, 4.27, 39.51], [1.98, 2.79, 37.38], [3.97, 1.18, 37.38], [3.98, 5.62, 35.27], [1.98, 4.27, 35.25], [1.98, 2.8, 33.1], [3.98, 1.18, 33.16], [3.98, 5.64, 31.04], [1.99, 4.26, 30.95]], "relaxed_positions_A": [[3.99, 5.25, 7.52], [1.99, 4.08, 6.83], [2.0, 2.85, 8.96], [3.99, 1.43, 9.08], [0.0, 5.65, 11.08], [2.0, 4.22, 11.03], [2.0, 2.84, 13.05], [0.0, 1.42, 13.05], [0.0, 0.0, 15.05], [2.0, 4.25, 15.05], [2.0, 2.84, 17.05], [0.0, 1.42, 17.05], [0.0, 0.0, 19.05], [2.0, 4.25, 19.05], [2.0, 2.84, 21.05], [0.0, 1.42, 21.05], [0.0, 0.0, 23.04], [2.0, 4.25, 23.04], [1.99, 2.83, 25.03], [3.99, 1.42, 25.05], [3.99, 5.66, 27.05], [1.99, 4.25, 27.02], [1.99, 2.82, 29.01], [3.99, 1.41, 29.05], [1.98, 2.35, 53.97], [3.98, 0.92, 54.64], [3.98, 5.63, 52.38], [1.99, 4.27, 52.28], [1.98, 2.77, 50.15], [3.98, 1.15, 50.2], [3.98, 5.63, 48.05], [1.98, 4.28, 48.05], [1.98, 2.8, 45.92], [3.98, 1.18, 45.93], [3.98, 5.63, 43.8], [1.98, 4.28, 43.8], [1.98, 2.8, 41.67], [3.98, 1.18, 41.67], [3.98, 5.63, 39.54], [1.98, 4.28, 39.54], [1.98, 2.8, 37.41], [3.98, 1.18, 37.41], [3.98, 5.62, 35.29], [1.98, 4.26, 35.27], [1.98, 2.81, 33.12], [3.98, 1.19, 33.18], [3.98, 5.65, 31.05], [1.99, 4.26, 30.96]], "largest_force_eV_per_A": 0.014}, "run_times": ["structure search with the learned potential PET-MAD and D3 (48 atoms): 75 s on 16 vCPUs (Intel Xeon).", "r²SCAN+rVV10 potentials and edges of a bulk crystal in our DFT code, 2 runs (4 atoms): 4 to 7 s each on 16 vCPUs (AMD EPYC, Intel Xeon).", "HSE06 band edges of a bulk crystal in our DFT code, 2 runs (4 atoms): 7 to 9 s each on 16 vCPUs (AMD EPYC).", "r²SCAN+rVV10 relaxation of a slab in our DFT code, 7 runs (24 to 48 atoms): 39 to 82 s each on 16 vCPUs (AMD EPYC, Intel Xeon).", "r²SCAN+rVV10 single point of a slab in our DFT code, 7 runs (24 to 48 atoms): 22 to 92 s each on 16 vCPUs (AMD EPYC, Intel Xeon)."]}